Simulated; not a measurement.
{"material": "Pbcn W₂C(010) on Ima2 Ca₂Al₂O₅(010)", "family": "metals on semiconductors and insulators", "design": {"substrate": "Ca2Al2O5", "film": "W2C", "fit": 1}, "method": "One abrupt interface between two stoichiometric slabs in vacuum, at 0 K, with the film strained to the substrate. Indices are on the axes of each space group's standard setting. Each crystal was relaxed beforehand in r²SCAN+rVV10 in VASP. The learned potential PET-MAD ranked its faces and endings, and with D3 chose the arrangement, and but for magnetic metals and some other magnets set the film's thinning and inner displacements and each slab's far face, which DFT holds as they are. r²SCAN+rVV10 in our DFT code (PAW, 480 eV, dipole correction) relaxed up to 6 Å on each side of the interface, and the same atoms of each slab alone, for up to three pairs of endings. The values are those of the pair whose joined cell has the lowest energy in that DFT, once their unlike far faces are allowed for. The joined cells have the same atoms, and what one far face costs more than another is taken from single points of the same method, on slabs as wide as one repeat of the ending, which have those far faces, as the potential relaxed them, under the same top. Band edges are those of the unstrained bulk crystals in HSE06, plus any spin–orbit shift, lined up by the atoms' potentials in each slab's middle, and followed to the interface along any field there.", "check_against_measurements": {"summary": "The barriers were compared with published measurements on 249 pairs, whatever face was measured and with a pair's two barriers related by its measured gap, and were 0.45 eV off for electrons and 0.53 for holes (root mean square), with the largest misses on wide gaps. Their differences between two substrates under one metal beat predicting none, though for electrons only narrowly without the gaps of over 5 eV, but those between two metals on one substrate didn't: they were 0.44 eV off against 0.38, though 70% of those measured at 0.2 eV or more had the right sign. The works were compared with those of 62 pairs, mostly from liquid drops on ceramics or glass and then raised by 28% (the median by which the solid metals' calculated surface energies exceed their liquids' measured surface tensions), and were 0.76 J/m² too high on average, most of all on nitrides, SiC and diamond, and their differences were worse than predicting none (1.04 against 0.54 J/m²). The dipole is unchecked. Where two metals' barriers were calculated to differ by 0.65 eV or more, the measured difference was typically a third of that, so a ranking of metals is the calculation's, and may not hold in real contacts. The 25 electron barriers that were calculated at 0.6 eV or less, with 1.5 eV or more for holes, were 0.5 eV too low on average. About a fifth of the library was added after this comparison: most of its magnets, ordered alloys and semimetals, every crystal of over 24 atoms, and those with Pr, Nd or a noble gas. Eleven electron barriers with those metals, seven of them Cr's, were then 0.77 eV off, or 0.43 without Cr on BN, which was 2.2 eV too low. Three more were stopped unfinished.", "properties": {"electron barrier": {"bar": "missed, with an error in a change of substrate of 0.63 eV, against a bar of 0.40 and 1.31 for predicting no change", "least_change_taken_as_resolved": "0.65 eV"}, "hole barrier": {"bar": "missed, with an error in a change of substrate of 0.80 eV, against a bar of 0.40 and 1.71 for predicting no change", "least_change_taken_as_resolved": "0.8 eV"}}, "failed": {"a barrier's change between two metals on one substrate": "an error of 0.44 eV, against a bar of 0.40 and 0.38 for predicting no change", "work of separation": "an error in a change of 1.04 J/m², against a bar of 0.45 and 0.54 for predicting no change"}}, "known_limit": "Against measurements of liquid metals on crystals with a gap, this method's works of separation did worse than predicting no change. They are those of ideal, clean faces, and can be many times the measured ones, above all on diamond, SiC and nitrides. Our DFT code often warns that a k-mesh, which is shifted off Γ, lacks the crystal's symmetry. For 107 bulk crystals with that warning, the HSE06 gaps were within 0.1 eV of VASP's. Its effect on the slabs is untested.", "warnings": ["Nothing tests how far the two crystals would react in time, or whether this interface could be grown. Other faces, endings or oxygen contents can give very different values."], "caution": "Some of these results are doubtful; see the notes after them.", "substrate": {"formula": "Ca2Al2O5", "space_group": "Ima2", "lattice_lengths_A": [14.377, 5.391, 5.214], "face": "(010)", "cells_in_the_ending": 1, "outer_planes_before_relaxing": "O₂, O at 0.6 Å, Ca₂AlO₂ at 1.1 Å, Ca₂Al₂O₂ at 1.5 Å (the cut goes through a plane of O₄, and leaves it partly filled, with O₂)", "on_the_relaxed_bare_face": "each element's outermost atom lies at a depth of 0.0 Å for O, 0.7 Å for Al and 0.8 Å for Ca", "hse06_gap_eV": 5.29, "r2scan_rvv10_gap_without_spin_orbit_coupling_eV": 4.25, "spin_orbit_coupling_included": false, "bare_ionisation_energy_eV": 7.15, "bare_electron_affinity_eV": 1.86}, "film": {"formula": "W2C", "space_group": "Pbcn", "lattice_lengths_A": [4.705, 6.063, 5.194], "face": "(010)", "cells_in_the_ending": 1, "outer_planes_before_relaxing": "W₂C, W₂C at 1.5 Å", "on_the_relaxed_bare_face": "each element's outermost atom lies at a depth of 0.0 Å for C and 0.3 Å for W", "note": "The lattice lengths are the unstrained crystal's, and the bare levels the strained film's.", "bare_work_function_eV": 4.41}, "fit": "3 cells of W₂C(010) on 1 of Ca₂Al₂O₅(010), with [001] along [001], in 75.0 Å² and 198 atoms; the film is strained by +1.9% and +0.4% in the plane and −1.2% along its normal", "values": {"electron_barrier_eV": 1.24, "hole_barrier_eV": 4.05, "work_of_separation_J_per_m2": 2.24, "shortest_distance_across_A": 2.04, "interface_dipole_eV": 1.31}, "standard_errors": {}, "definitions": {"electron_barrier_eV": "The substrate's conduction edge less the Fermi level.", "hole_barrier_eV": "The Fermi level less the substrate's valence edge.", "work_of_separation_J_per_m2": "The energy to part the interface into two relaxed slabs, with the film still strained.", "shortest_distance_across_A": "The shortest distance between an atom of the substrate and one of the film.", "interface_dipole_eV": "How far joining raises the film's levels against the substrate's, from where a common vacuum level puts them."}, "search": ["the learned potential PET-MAD, with D3's dispersion, relaxed 32 placings of 2 pairs of endings, and has a work of separation of 2.41 J/m² for this one", "Ca₂Al₂O₅ ends, before relaxing and in one cell of its face, in O₂, O at 0.6 Å, Ca₂AlO₂ at 1.1 Å, Ca₂Al₂O₂ at 1.5 Å (the cut goes through a plane of O₄, and leaves it partly filled, with O₂)", "W₂C ends, before relaxing and in one cell of its face, in W₂C, W₂C at 1.5 Å"], "other_endings": ["in the same DFT with W₂C ending in W₂C, W₂C at 1.6 Å, which ranks 0.13 J/m² behind: electron barrier 2.36 eV, hole barrier 2.93 eV, dipole +0.47 eV and work of separation 2.40 J/m², with a bare work function of 4.69 eV for W₂C and W–O nearest across (its joined cell's furthest atom, of O, moved 1.64 Å; less sure, for a rearranged joined cell)"], "bonding": "shortest distance across 2.04 Å (W–O, the film's atom first); contacts within 1.17 times their covalent radii and 0.7 Å of both atoms' shortest: W–O 9.3 per nm² at 2.04–2.40 Å, C–Ca 4.0 per nm² at 2.66–2.89 Å, W–Al 4.0 per nm² at 2.67–3.06 Å, W–Ca 1.3 per nm² at 2.87 Å", "structure": {"cell_A": [[5.214, 0.0, 0.0], [0.0, 14.377, 0.0], [0.0, 0.0, 44.8]], "symbols": "O O O Al O O Ca Ca Al Al Ca Ca O O Al O O O O O O Al O O Ca Ca Al Al Ca Ca O O Al O O O O O O Al O O Ca Ca Al Al Ca Ca O O Al O O O O O O Al O O Ca Ca Al Al Ca Ca O O Al O O O O O O Al O O Ca Ca Al Al Ca Ca O O Al O O O O O O Al O O Ca Ca Al Al Ca Ca O O Al O O O O O O Al O O Ca Ca Al Al Ca Ca O O Al O O O W W C C W W W W C C W W W W C C W W W W C C W W W W C C W W W W C C W W W W C C W W W W C C W W W W C C W W W W C C W W W W C C W W W W C C W W", "substrate_atoms": 126, "positions_from_the_learned_potential_A": [[1.18, 7.24, 7.25], [1.18, 14.33, 7.25], [0.65, 10.78, 7.59], [2.28, 10.78, 8.02], [2.86, 2.01, 7.99], [2.86, 5.18, 7.98], [5.21, 1.57, 8.12], [5.21, 5.62, 8.11], [2.47, 0.21, 8.41], [2.47, 6.98, 8.41], [5.21, 12.74, 8.33], [5.21, 8.82, 8.33], [2.88, 12.31, 8.52], [2.88, 9.24, 8.52], [2.48, 3.6, 8.65], [0.7, 3.6, 8.99], [1.39, 6.95, 9.82], [1.39, 0.23, 9.82], [3.99, 0.14, 9.51], [3.99, 7.04, 9.51], [3.28, 3.6, 10.24], [5.03, 3.6, 10.57], [0.16, 9.21, 10.68], [0.16, 12.36, 10.68], [2.64, 8.73, 10.83], [2.64, 12.84, 10.83], [0.06, 7.2, 11.01], [0.06, 14.37, 11.01], [2.65, 5.6, 11.17], [2.65, 1.59, 11.17], [0.1, 5.14, 11.32], [0.1, 2.05, 11.32], [5.03, 10.78, 11.38], [3.26, 10.78, 11.72], [3.93, 14.23, 12.29], [3.93, 7.34, 12.29], [1.33, 7.34, 12.41], [1.33, 14.23, 12.41], [0.65, 10.78, 12.96], [2.4, 10.78, 13.29], [2.73, 2.03, 13.4], [2.73, 5.16, 13.4], [0.02, 1.54, 13.57], [0.02, 5.64, 13.57], [2.66, 14.38, 13.7], [2.66, 7.19, 13.7], [0.02, 12.83, 13.82], [0.02, 8.73, 13.82], [2.73, 12.35, 13.99], [2.73, 9.22, 13.99], [2.4, 3.59, 14.1], [0.65, 3.59, 14.43], [1.35, 7.04, 15.03], [1.35, 0.15, 15.03], [3.95, 0.15, 15.06], [3.95, 7.04, 15.06], [3.25, 3.59, 15.66], [5.01, 3.59, 15.99], [0.13, 9.22, 16.1], [0.13, 12.35, 16.1], [2.62, 8.73, 16.26], [2.62, 12.83, 16.26], [0.05, 7.19, 16.39], [0.05, 14.38, 16.39], [2.62, 5.64, 16.52], [2.62, 1.54, 16.52], [0.13, 5.16, 16.69], [0.13, 2.03, 16.69], [5.01, 10.78, 16.79], [3.25, 10.78, 17.12], [3.95, 14.23, 17.73], [3.95, 7.33, 17.73], [1.35, 7.33, 17.75], [1.35, 14.23, 17.75], [0.65, 10.78, 18.35], [2.4, 10.78, 18.69], [2.73, 2.03, 18.79], [2.73, 5.16, 18.79], [0.02, 1.54, 18.96], [0.02, 5.64, 18.96], [2.66, 14.38, 19.09], [2.66, 7.19, 19.09], [0.02, 12.83, 19.22], [0.02, 8.73, 19.22], [2.73, 12.35, 19.38], [2.73, 9.22, 19.38], [2.4, 3.59, 19.49], [0.65, 3.59, 19.82], [1.34, 7.03, 20.41], [1.36, 0.19, 20.45], [3.94, 0.17, 20.55], [3.94, 7.03, 20.45], [3.26, 3.54, 21.08], [5.03, 3.55, 21.41], [0.12, 9.28, 21.48], [0.13, 12.43, 21.46], [2.63, 8.77, 21.64], [2.62, 12.82, 21.56], [0.04, 7.08, 21.72], [0.09, 0.03, 21.84], [2.62, 5.6, 21.89], [2.65, 1.54, 22.01], [0.12, 5.13, 22.07], [0.16, 2.01, 22.2], [5.05, 10.86, 22.12], [3.32, 10.91, 22.52], [4.04, 14.26, 23.39], [3.98, 7.27, 23.09], [1.3, 7.32, 23.01], [1.44, 14.11, 23.11], [0.75, 10.86, 23.66], [2.47, 10.73, 24.08], [3.08, 2.42, 25.03], [2.75, 5.39, 24.26], [0.03, 1.69, 24.78], [5.2, 5.65, 24.39], [2.63, 13.99, 24.43], [2.55, 7.28, 24.25], [5.21, 12.65, 24.74], [5.17, 8.84, 24.32], [2.87, 12.23, 24.93], [2.81, 9.08, 24.35], [2.56, 4.07, 25.46], [0.77, 3.76, 25.16], [1.34, 7.38, 25.67], [1.56, 0.19, 25.66], [3.16, 4.18, 37.23], [0.04, 1.63, 37.23], [1.59, 2.91, 37.55], [4.2, 2.91, 36.02], [2.5, 1.61, 36.04], [0.69, 4.21, 36.03], [5.06, 1.76, 34.45], [3.34, 4.06, 34.45], [1.59, 0.51, 34.46], [4.2, 0.51, 33.0], [0.72, 4.07, 32.99], [2.47, 1.75, 33.0], [3.32, 4.16, 31.46], [5.07, 1.67, 31.45], [1.59, 2.9, 31.47], [4.18, 2.92, 29.99], [2.49, 1.66, 30.03], [0.68, 4.15, 30.07], [5.04, 1.79, 28.4], [3.24, 4.02, 28.4], [1.66, 0.61, 28.48], [4.24, 0.3, 26.8], [0.48, 4.07, 27.18], [2.73, 1.66, 27.05], [3.16, 8.97, 37.23], [0.04, 6.43, 37.23], [1.59, 7.7, 37.55], [4.2, 7.7, 36.02], [2.5, 6.4, 36.04], [0.69, 9.0, 36.03], [5.06, 6.55, 34.45], [3.34, 8.85, 34.45], [1.59, 5.3, 34.46], [4.2, 5.31, 33.0], [0.72, 8.86, 32.99], [2.47, 6.55, 33.0], [3.32, 8.96, 31.45], [5.05, 6.47, 31.47], [1.59, 7.71, 31.47], [4.18, 7.71, 30.01], [2.43, 6.45, 30.03], [0.73, 8.95, 30.0], [4.98, 6.51, 28.49], [3.34, 8.83, 28.41], [1.51, 5.27, 28.51], [4.09, 5.35, 26.83], [0.62, 8.76, 27.26], [2.47, 6.54, 27.23], [3.16, 13.77, 37.23], [0.04, 11.22, 37.23], [1.59, 12.5, 37.55], [4.2, 12.5, 36.02], [2.5, 11.19, 36.04], [0.69, 13.79, 36.03], [5.06, 11.34, 34.45], [3.34, 13.64, 34.45], [1.59, 10.1, 34.46], [4.2, 10.1, 33.0], [0.72, 13.65, 32.99], [2.47, 11.34, 33.0], [3.34, 13.73, 31.47], [5.1, 11.24, 31.46], [1.61, 12.48, 31.46], [4.23, 12.46, 30.02], [2.49, 11.23, 30.01], [0.74, 13.76, 30.04], [5.11, 11.35, 28.4], [3.37, 13.62, 28.5], [1.65, 10.13, 28.4], [4.29, 10.03, 26.79], [0.66, 13.61, 27.36], [2.71, 11.38, 27.15]], "relaxed_positions_A": [[1.18, 7.24, 7.25], [1.18, 14.33, 7.25], [0.65, 10.78, 7.59], [2.28, 10.78, 8.02], [2.86, 2.01, 7.99], [2.86, 5.18, 7.98], [5.21, 1.57, 8.12], [5.21, 5.62, 8.11], [2.47, 0.21, 8.41], [2.47, 6.98, 8.41], [5.21, 12.74, 8.33], [5.21, 8.82, 8.33], [2.88, 12.31, 8.52], [2.88, 9.24, 8.52], [2.48, 3.6, 8.65], [0.7, 3.6, 8.99], [1.39, 6.95, 9.82], [1.39, 0.23, 9.82], [3.99, 0.14, 9.51], [3.99, 7.04, 9.51], [3.28, 3.6, 10.24], [5.03, 3.6, 10.57], [0.16, 9.21, 10.68], [0.16, 12.36, 10.68], [2.64, 8.73, 10.83], [2.64, 12.84, 10.83], [0.06, 7.2, 11.01], [0.06, 14.37, 11.01], [2.65, 5.6, 11.17], [2.65, 1.59, 11.17], [0.1, 5.14, 11.32], [0.1, 2.05, 11.32], [5.03, 10.78, 11.38], [3.26, 10.78, 11.72], [3.93, 14.23, 12.29], [3.93, 7.34, 12.29], [1.33, 7.34, 12.41], [1.33, 14.23, 12.41], [0.65, 10.78, 12.96], [2.4, 10.78, 13.29], [2.73, 2.03, 13.4], [2.73, 5.16, 13.4], [0.02, 1.54, 13.57], [0.02, 5.64, 13.57], [2.66, 14.38, 13.7], [2.66, 7.19, 13.7], [0.02, 12.83, 13.82], [0.02, 8.73, 13.82], [2.73, 12.35, 13.99], [2.73, 9.22, 13.99], [2.4, 3.59, 14.1], [0.65, 3.59, 14.43], [1.35, 7.04, 15.03], [1.35, 0.15, 15.03], [3.95, 0.15, 15.06], [3.95, 7.04, 15.06], [3.25, 3.59, 15.66], [5.01, 3.59, 15.99], [0.13, 9.22, 16.1], [0.13, 12.35, 16.1], [2.62, 8.73, 16.26], [2.62, 12.83, 16.26], [0.05, 7.19, 16.39], [0.05, 14.38, 16.39], [2.62, 5.64, 16.52], [2.62, 1.54, 16.52], [0.13, 5.16, 16.69], [0.13, 2.03, 16.69], [5.01, 10.78, 16.79], [3.25, 10.78, 17.12], [3.95, 14.23, 17.73], [3.95, 7.33, 17.73], [1.35, 7.33, 17.75], [1.35, 14.23, 17.75], [0.65, 10.78, 18.35], [2.4, 10.78, 18.69], [2.73, 2.03, 18.79], [2.73, 5.16, 18.79], [0.02, 1.54, 18.96], [0.02, 5.64, 18.96], [2.66, 14.38, 19.09], [2.66, 7.19, 19.09], [0.02, 12.83, 19.22], [0.02, 8.73, 19.22], [2.73, 12.35, 19.38], [2.73, 9.22, 19.38], [2.4, 3.59, 19.49], [0.65, 3.59, 19.82], [1.33, 7.02, 20.38], [1.35, 0.2, 20.42], [3.93, 0.19, 20.54], [3.94, 7.02, 20.43], [3.26, 3.53, 21.07], [5.03, 3.54, 21.41], [0.1, 9.32, 21.44], [0.11, 12.45, 21.44], [2.64, 8.79, 21.67], [2.61, 12.83, 21.57], [0.04, 7.05, 21.72], [0.08, 0.03, 21.84], [2.61, 5.6, 21.9], [2.64, 1.55, 22.04], [0.13, 5.12, 22.06], [0.16, 2.0, 22.19], [5.03, 10.89, 22.12], [3.31, 10.94, 22.54], [4.02, 14.29, 23.37], [3.98, 7.24, 23.04], [1.3, 7.33, 22.97], [1.42, 14.12, 23.1], [0.75, 10.88, 23.63], [2.45, 10.72, 24.13], [3.11, 2.48, 25.02], [2.72, 5.38, 24.2], [0.03, 1.68, 24.73], [5.19, 5.67, 24.42], [2.61, 13.98, 24.42], [2.54, 7.29, 24.24], [5.19, 12.62, 24.77], [5.16, 8.84, 24.29], [2.87, 12.26, 24.93], [2.85, 9.06, 24.26], [2.54, 4.11, 25.43], [0.75, 3.75, 25.16], [1.29, 7.43, 25.62], [1.62, 0.27, 25.67], [3.19, 4.17, 37.24], [0.06, 1.62, 37.23], [1.62, 2.9, 37.56], [4.23, 2.9, 36.03], [2.53, 1.6, 36.04], [0.72, 4.2, 36.04], [5.09, 1.75, 34.46], [3.37, 4.05, 34.45], [1.62, 0.5, 34.46], [4.23, 0.5, 33.01], [0.75, 4.06, 33.0], [2.5, 1.74, 33.0], [3.35, 4.14, 31.47], [5.09, 1.68, 31.48], [1.63, 2.89, 31.47], [4.23, 2.92, 29.97], [2.53, 1.67, 30.02], [0.73, 4.14, 30.06], [5.11, 1.82, 28.39], [3.25, 3.99, 28.37], [1.69, 0.62, 28.45], [4.3, 0.34, 26.82], [0.49, 4.1, 27.15], [2.78, 1.67, 27.01], [3.19, 8.96, 37.24], [0.06, 6.42, 37.23], [1.62, 7.69, 37.56], [4.23, 7.69, 36.03], [2.53, 6.39, 36.04], [0.72, 8.99, 36.04], [5.09, 6.54, 34.46], [3.37, 8.84, 34.45], [1.62, 5.29, 34.46], [4.23, 5.3, 33.01], [0.75, 8.85, 33.0], [2.5, 6.54, 33.0], [3.35, 8.94, 31.46], [5.07, 6.47, 31.47], [1.62, 7.7, 31.45], [4.19, 7.72, 29.97], [2.47, 6.42, 30.05], [0.75, 8.96, 30.01], [5.0, 6.49, 28.5], [3.35, 8.82, 28.38], [1.55, 5.28, 28.48], [4.09, 5.35, 26.83], [0.65, 8.77, 27.2], [2.47, 6.53, 27.19], [3.19, 13.76, 37.24], [0.06, 11.21, 37.23], [1.62, 12.49, 37.56], [4.23, 12.48, 36.03], [2.53, 11.18, 36.04], [0.72, 13.78, 36.04], [5.09, 11.33, 34.46], [3.37, 13.63, 34.45], [1.62, 10.09, 34.46], [4.23, 10.09, 33.01], [0.75, 13.64, 33.0], [2.5, 11.33, 33.0], [3.37, 13.7, 31.47], [5.1, 11.25, 31.47], [1.63, 12.47, 31.44], [4.26, 12.44, 29.98], [2.5, 11.21, 30.0], [0.78, 13.77, 30.02], [5.11, 11.34, 28.38], [3.41, 13.66, 28.51], [1.62, 10.1, 28.4], [4.28, 10.02, 26.78], [0.69, 13.6, 27.37], [2.68, 11.31, 27.13]], "largest_force_eV_per_A": 0.035}, "notes_on_the_results": {"warnings": ["Ca₂Al₂O₅'s bare levels, and so the dipole, are those of its partly filled plane, and may be far from a real surface's. So may the line-up, where the crystals hardly bond.", "The comparison with measurements ranked the pairs of endings by their works of separation less the learned potential's costs of cutting their faces, and wasn't repeated with this ranking."]}, "run_times": ["structure search with the learned potential PET-MAD and D3 (198 atoms): 597 s on 16 vCPUs (Intel Xeon).", "r²SCAN+rVV10 potentials and edges of a bulk crystal in our DFT code (18 atoms): 8 s on 16 vCPUs (AMD EPYC).", "HSE06 band edges of a bulk crystal in our DFT code (18 atoms): 14 s on 16 vCPUs (AMD EPYC).", "r²SCAN+rVV10 relaxation of a slab in our DFT code, 5 runs (72 to 198 atoms): 86 to 1,071 s each on 16 vCPUs (AMD EPYC, Intel Xeon).", "r²SCAN+rVV10 single point of a slab in our DFT code, 5 runs (72 to 198 atoms): 68 to 439 s each on 16 vCPUs (AMD EPYC, Intel Xeon).", "r²SCAN+rVV10 single points of two or three slabs that differ in their far faces, for the ranking, in our DFT code (24 to 36 atoms): 135 s on 16 vCPUs (Intel Xeon).", "HSE06 band edges of Ca₂Al₂O₅, at listed points and over the zone, in our DFT code (18 atoms): 14 s on 16 vCPUs (AMD EPYC)."]}